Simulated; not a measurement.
{"material": "Fm-3m Pt(111) on Cmcm BaZnOS(010)", "family": "metals on semiconductors and insulators", "design": {"substrate": "BaZnOS", "film": "Pt", "fit": 1}, "method": "One abrupt interface between two stoichiometric slabs in vacuum, at 0 K, with the film strained to the substrate. Indices are on the axes of each space group's standard setting. Each crystal was relaxed beforehand in r²SCAN+rVV10 in VASP. The learned potential PET-MAD ranked its faces and endings, and with D3 chose the arrangement, and but for magnetic metals and some other magnets set the film's thinning and inner displacements and each slab's far face, which DFT holds as they are. r²SCAN+rVV10 in our DFT code (PAW, 480 eV, dipole correction) relaxed up to 6 Å on each side of the interface, and the same atoms of each slab alone, for up to three pairs of endings. The values are those of the pair with the highest work of separation less the cost of its two cuts, which is the potential's less what the bare slabs gain in DFT. Band edges are those of the unstrained bulk crystals in HSE06, plus any spin–orbit shift from r²SCAN in VASP, lined up by the atoms' potentials in each slab's middle, and followed to the interface along any field there.", "check_against_measurements": {"summary": "The barriers were compared with published measurements on 249 pairs, whatever face was measured and with a pair's two barriers related by its measured gap, and were 0.45 eV off for electrons and 0.53 for holes (root mean square), with the largest misses on wide gaps. Their differences between two substrates under one metal beat predicting none, though for electrons only narrowly without the gaps of over 5 eV, but those between two metals on one substrate didn't: they were 0.44 eV off against 0.38, though 70% of those measured at 0.2 eV or more had the right sign. The works were compared with those of 62 pairs, mostly from liquid drops on ceramics or glass and then raised by 28% (the median by which the solid metals' calculated surface energies exceed their liquids' measured surface tensions), and were 0.76 J/m² too high on average, most of all on nitrides, SiC and diamond, and their differences were worse than predicting none (1.04 against 0.54 J/m²). The dipole is unchecked. Where two metals' barriers were calculated to differ by 0.65 eV or more, the measured difference was typically a third of that, so a ranking of metals is the calculation's, and may not hold in real contacts. The 25 electron barriers that were calculated at 0.6 eV or less, with 1.5 eV or more for holes, were 0.5 eV too low on average. About a fifth of the library was added after this comparison: most of its magnets, ordered alloys and semimetals, every crystal of over 24 atoms, and those with Pr, Nd or a noble gas. Eleven electron barriers with those metals, seven of them Cr's, were then 0.77 eV off, or 0.43 without Cr on BN, which was 2.2 eV too low. Three more were stopped unfinished.", "properties": {"electron barrier": {"bar": "missed, with an error in a change of substrate of 0.63 eV, against a bar of 0.40 and 1.31 for predicting no change", "least_change_taken_as_resolved": "0.65 eV"}, "hole barrier": {"bar": "missed, with an error in a change of substrate of 0.80 eV, against a bar of 0.40 and 1.71 for predicting no change", "least_change_taken_as_resolved": "0.8 eV"}}, "failed": {"a barrier's change between two metals on one substrate": "an error of 0.44 eV, against a bar of 0.40 and 0.38 for predicting no change", "work of separation": "an error in a change of 1.04 J/m², against a bar of 0.45 and 0.54 for predicting no change"}}, "known_limit": "Against measurements of liquid metals on crystals with a gap, this method's works of separation did worse than predicting no change. They are those of ideal, clean faces, and can be many times the measured ones, above all on diamond, SiC and nitrides. Our DFT code often warns that a k-mesh, which is shifted off Γ, lacks the crystal's symmetry. For 107 bulk crystals with that warning, the HSE06 gaps were within 0.1 eV of VASP's. Its effect on the slabs is untested.", "warnings": ["Nothing tests how far the two crystals would react in time, or whether this interface could be grown. Other faces, endings or oxygen contents can give very different values."], "substrate": {"formula": "BaZnOS", "space_group": "Cmcm", "lattice_lengths_A": [3.932, 12.838, 6.094], "face": "(010)", "cells_in_the_ending": 1, "outer_planes_before_relaxing": "S, BaZn at 1.2 Å, O₂ at 2.5 Å", "on_the_relaxed_bare_face": "each element's outermost atom lies at a depth of 0.0 Å for S, 1.2 Å for Zn, 1.2 Å for Ba and 2.5 Å for O", "hse06_gap_eV": 3.38, "r2scan_rvv10_gap_without_spin_orbit_coupling_eV": 2.62, "spin_orbit_coupling_included": true, "bare_ionisation_energy_eV": 6.26, "bare_electron_affinity_eV": 2.88}, "film": {"formula": "Pt", "space_group": "Fm-3m", "lattice_lengths_A": [3.935, 3.935, 3.935], "face": "(111)", "cells_in_the_ending": 1, "outer_planes_before_relaxing": "Pt, Pt at 2.3 Å", "note": "The lattice lengths are the unstrained crystal's, and the bare levels the strained film's.", "bare_work_function_eV": 5.87}, "fit": "11 cells of Pt(111) on 3 of BaZnOS(010), with [2-31] along [10-1], in 71.9 Å² and 138 atoms; the film is strained by +0.4% and −3.0% in the plane and +1.9% along its normal", "values": {"electron_barrier_eV": 1.49, "hole_barrier_eV": 1.89, "work_of_separation_J_per_m2": 1.36, "shortest_distance_across_A": 2.29, "interface_dipole_eV": 1.5}, "standard_errors": {}, "definitions": {"electron_barrier_eV": "The substrate's conduction edge less the Fermi level.", "hole_barrier_eV": "The Fermi level less the substrate's valence edge.", "work_of_separation_J_per_m2": "The energy to part the interface into two relaxed slabs, with the film still strained.", "shortest_distance_across_A": "The shortest distance between an atom of the substrate and one of the film.", "interface_dipole_eV": "How far joining raises the film's levels against the substrate's, from where a common vacuum level puts them."}, "search": ["the learned potential PET-MAD, with D3's dispersion, relaxed 32 placings, and has a work of separation of 1.42 J/m² for this one", "BaZnOS ends, before relaxing and in one cell of its face, in S, BaZn at 1.2 Å, O₂ at 2.5 Å"], "other_endings": [], "bonding": "shortest distance across 2.29 Å (Pt–S, the film's atom first); contacts within 1.17 times their covalent radii and 0.7 Å of both atoms' shortest: Pt–S 5.6 per nm² at 2.29–2.41 Å, Pt–Ba 8.3 per nm² at 3.18–3.92 Å", "structure": {"cell_A": [[3.932, 6.094, 0.0], [-7.864, 6.094, 0.0], [0.0, 0.0, 44.8]], "symbols": "S Ba Zn O O Zn Ba S S Ba Zn O O Zn Ba S S Ba Zn O O Zn Ba S S Ba Zn O O Zn Ba S S Ba Zn O O Zn Ba S S Ba Zn O O Zn Ba S S Ba Zn O O Zn Ba S S Ba Zn O O Zn Ba S S Ba Zn O O Zn Ba S Pt Pt Pt Pt Pt Pt Pt Pt Pt Pt Pt Pt Pt Pt Pt Pt Pt Pt Pt Pt Pt Pt Pt Pt Pt Pt Pt Pt Pt Pt Pt Pt Pt Pt Pt Pt Pt Pt Pt Pt Pt Pt Pt Pt Pt Pt Pt Pt Pt Pt Pt Pt Pt Pt Pt Pt Pt Pt Pt Pt Pt Pt Pt Pt Pt Pt", "substrate_atoms": 72, "positions_from_the_learned_potential_A": [[-1.97, 7.62, 6.71], [-1.96, 10.66, 7.87], [-3.93, 7.62, 7.87], [-3.94, 9.17, 9.17], [-3.93, 6.06, 9.16], [-3.93, 4.57, 10.46], [-1.96, 7.62, 10.51], [-5.9, 4.57, 11.65], [-3.93, 7.62, 13.1], [-3.93, 10.67, 14.22], [-1.97, 7.62, 14.32], [-1.97, 9.14, 15.59], [-1.97, 6.09, 15.59], [-1.97, 10.67, 16.85], [-0.0, 7.62, 16.96], [-3.93, 10.67, 18.07], [-1.97, 7.59, 19.51], [-5.9, 4.57, 20.57], [-3.93, 7.62, 20.75], [-3.86, 9.14, 22.01], [-4.0, 6.1, 22.01], [-3.98, 4.55, 23.2], [-1.98, 7.61, 23.43], [-5.88, 4.56, 24.51], [-5.9, 7.62, 6.71], [1.97, 4.57, 7.87], [-0.0, 1.52, 7.87], [-0.0, 3.07, 9.17], [-3.93, 12.15, 9.16], [-3.93, 10.66, 10.46], [-5.89, 7.62, 10.51], [1.97, 4.57, 11.65], [0.0, 1.52, 13.1], [0.0, 4.57, 14.22], [-5.9, 7.62, 14.32], [-5.9, 9.14, 15.59], [-5.9, 6.09, 15.59], [1.97, 4.57, 16.85], [-3.93, 7.62, 16.96], [0.0, 4.57, 18.07], [-5.89, 7.65, 19.52], [1.97, 4.59, 20.63], [0.0, 1.55, 20.75], [0.01, 3.06, 22.01], [-7.81, 6.12, 21.99], [-3.86, 10.7, 23.21], [-5.9, 7.62, 23.42], [2.02, 4.56, 24.3], [-1.97, 1.52, 6.71], [-1.96, 4.57, 7.87], [-0.0, 7.62, 7.87], [-3.94, 3.07, 9.17], [-0.0, 6.06, 9.16], [-0.0, 4.57, 10.46], [-1.96, 1.53, 10.51], [-1.97, 4.57, 11.65], [0.0, 7.62, 13.1], [-3.93, 4.57, 14.22], [-1.97, 1.52, 14.32], [-1.97, 3.05, 15.59], [1.97, 6.09, 15.59], [-1.97, 4.57, 16.85], [-0.0, 1.52, 16.96], [-3.93, 4.57, 18.07], [-1.97, 1.52, 19.52], [-1.97, 4.56, 20.63], [-0.01, 7.61, 20.75], [-0.06, 9.13, 21.98], [-0.02, 6.1, 22.01], [0.0, 4.58, 23.26], [1.97, 7.61, 23.5], [-2.02, 4.56, 24.31], [-0.81, 4.51, 38.09], [0.74, 4.69, 35.76], [-2.36, 4.32, 33.47], [-0.79, 4.51, 31.2], [0.76, 4.71, 28.9], [0.14, 3.25, 26.57], [-1.17, 7.28, 38.09], [0.38, 7.46, 35.76], [-2.71, 7.09, 33.47], [-1.16, 7.28, 31.19], [0.39, 7.49, 28.91], [-0.21, 6.09, 26.55], [-2.95, 2.85, 38.09], [-1.4, 3.03, 35.76], [-0.57, 8.75, 33.47], [-2.94, 2.85, 31.18], [-1.38, 3.06, 28.92], [-2.0, 1.62, 26.6], [-3.67, 8.39, 38.09], [-2.12, 8.57, 35.76], [-5.22, 8.2, 33.47], [-3.66, 8.38, 31.16], [-2.1, 8.59, 28.9], [-2.7, 7.17, 26.54], [-1.52, 10.05, 38.09], [-3.91, 4.14, 35.76], [-3.07, 9.86, 33.47], [-1.51, 10.05, 31.18], [-3.88, 4.16, 28.84], [-0.54, 8.77, 26.54], [-3.31, 5.62, 38.09], [-1.76, 5.8, 35.76], [-4.86, 5.43, 33.47], [-3.3, 5.62, 31.17], [-1.74, 5.82, 28.9], [-2.35, 4.4, 26.57], [1.69, 3.4, 38.09], [-4.62, 9.68, 35.76], [0.15, 3.21, 33.47], [1.72, 3.39, 31.17], [-4.57, 9.69, 28.83], [-5.22, 8.27, 26.53], [-4.03, 11.16, 38.09], [-6.41, 5.25, 35.76], [2.29, 4.88, 33.47], [-4.01, 11.15, 31.18], [-6.39, 5.26, 28.89], [-3.07, 9.91, 26.53], [-5.81, 6.72, 38.09], [-4.26, 6.91, 35.76], [-7.36, 6.54, 33.47], [-5.8, 6.72, 31.17], [-4.26, 6.89, 28.82], [-4.87, 5.58, 26.47], [1.33, 6.17, 38.09], [2.88, 6.35, 35.76], [-0.21, 5.98, 33.47], [1.35, 6.17, 31.18], [2.9, 6.34, 28.87], [2.27, 4.97, 26.55], [-0.45, 1.74, 38.09], [1.1, 1.92, 35.76], [-2.0, 1.55, 33.47], [-0.44, 1.73, 31.18], [1.11, 1.94, 28.89], [-7.38, 6.65, 26.51]], "relaxed_positions_A": [[-1.97, 7.62, 6.71], [-1.96, 10.66, 7.87], [-3.93, 7.62, 7.87], [-3.94, 9.17, 9.17], [-3.93, 6.06, 9.16], [-3.93, 4.57, 10.46], [-1.96, 7.62, 10.51], [-5.9, 4.57, 11.65], [-3.93, 7.62, 13.1], [-3.93, 10.67, 14.22], [-1.97, 7.62, 14.32], [-1.97, 9.14, 15.59], [-1.97, 6.09, 15.59], [-1.97, 10.67, 16.85], [0.0, 7.62, 16.96], [-3.93, 10.67, 18.07], [-1.98, 7.59, 19.51], [-5.9, 4.58, 20.58], [-3.93, 7.63, 20.77], [-3.85, 9.15, 22.03], [-4.01, 6.11, 22.03], [-3.99, 4.55, 23.21], [-1.97, 7.61, 23.46], [-5.89, 4.56, 24.52], [-5.9, 7.62, 6.71], [1.97, 4.57, 7.87], [-0.0, 1.52, 7.87], [-0.0, 3.07, 9.17], [-3.93, 12.15, 9.16], [-3.93, 10.66, 10.46], [-5.89, 7.62, 10.51], [1.97, 4.57, 11.65], [0.0, 1.52, 13.1], [0.0, 4.57, 14.22], [-5.9, 7.62, 14.32], [-5.9, 9.14, 15.59], [-5.9, 6.09, 15.59], [1.97, 4.57, 16.85], [-3.93, 7.62, 16.96], [0.0, 4.57, 18.07], [-5.88, 7.66, 19.51], [1.97, 4.59, 20.64], [0.02, 1.55, 20.75], [0.02, 3.06, 22.01], [-7.8, 6.12, 21.99], [-3.86, 10.71, 23.22], [-5.9, 7.63, 23.46], [2.02, 4.61, 24.29], [-1.97, 1.52, 6.71], [-1.96, 4.57, 7.87], [-0.0, 7.62, 7.87], [-3.94, 3.07, 9.17], [-0.0, 6.06, 9.16], [-0.0, 4.57, 10.46], [-1.96, 1.53, 10.51], [-1.97, 4.57, 11.65], [0.0, 7.62, 13.1], [-3.93, 4.57, 14.22], [-1.97, 1.52, 14.32], [-1.97, 3.05, 15.59], [1.97, 6.09, 15.59], [-1.97, 4.57, 16.85], [0.0, 1.52, 16.96], [-3.93, 4.57, 18.07], [-1.96, 1.53, 19.54], [-1.97, 4.57, 20.63], [-0.02, 7.61, 20.74], [-0.06, 9.13, 21.98], [-0.03, 6.1, 22.01], [-0.0, 4.58, 23.26], [1.97, 7.63, 23.43], [-2.02, 4.56, 24.3], [-0.77, 4.46, 38.06], [0.78, 4.65, 35.73], [-2.31, 4.28, 33.44], [-0.77, 4.49, 31.19], [0.74, 4.71, 28.9], [0.14, 3.24, 26.62], [-1.12, 7.23, 38.06], [0.43, 7.42, 35.73], [-2.67, 7.05, 33.44], [-1.15, 7.26, 31.19], [0.38, 7.49, 28.93], [-0.21, 6.08, 26.61], [-2.91, 2.8, 38.06], [-1.36, 2.99, 35.73], [-0.52, 8.71, 33.44], [-2.93, 2.84, 31.17], [-1.4, 3.05, 28.93], [-2.0, 1.61, 26.61], [-3.62, 8.34, 38.06], [-2.08, 8.53, 35.73], [-5.17, 8.16, 33.44], [-3.65, 8.36, 31.15], [-2.11, 8.59, 28.91], [-2.71, 7.15, 26.59], [-1.48, 10.0, 38.06], [-3.86, 4.09, 35.73], [-3.03, 9.82, 33.44], [-1.49, 10.03, 31.16], [-3.9, 4.17, 28.83], [-0.54, 8.75, 26.58], [-3.27, 5.57, 38.06], [-1.72, 5.76, 35.73], [-4.81, 5.39, 33.44], [-3.29, 5.59, 31.15], [-1.76, 5.83, 28.91], [-2.35, 4.38, 26.56], [1.74, 3.36, 38.06], [-4.58, 9.63, 35.73], [0.19, 3.17, 33.44], [1.73, 3.38, 31.16], [-4.58, 9.7, 28.84], [-5.22, 8.26, 26.57], [-3.98, 11.11, 38.06], [-6.36, 5.2, 35.73], [2.34, 4.83, 33.44], [-3.99, 11.13, 31.16], [-6.4, 5.26, 28.87], [-3.07, 9.89, 26.51], [-5.77, 6.68, 38.06], [-4.22, 6.86, 35.73], [-7.32, 6.49, 33.44], [-5.79, 6.7, 31.16], [-4.28, 6.9, 28.85], [-4.87, 5.56, 26.47], [1.38, 6.13, 38.06], [2.93, 6.31, 35.73], [-0.17, 5.94, 33.44], [1.37, 6.15, 31.17], [2.88, 6.36, 28.89], [2.26, 4.94, 26.54], [-0.41, 1.69, 38.06], [1.14, 1.88, 35.73], [-1.95, 1.51, 33.44], [-0.42, 1.71, 31.18], [1.11, 1.94, 28.92], [-7.39, 6.64, 26.58]], "largest_force_eV_per_A": 0.011}, "run_times": ["structure search with the learned potential PET-MAD and D3 (138 atoms): 176 s on 16 vCPUs (AMD EPYC).", "r²SCAN+rVV10 potentials and edges of a bulk crystal in our DFT code (8 atoms): 7 s on 16 vCPUs (Intel Xeon).", "HSE06 band edges of a bulk crystal in our DFT code (8 atoms): 10 s on 16 vCPUs (AMD EPYC).", "r²SCAN+rVV10 relaxation of a slab in our DFT code, 3 runs (66 to 138 atoms): 53 to 349 s each on 16 vCPUs (AMD EPYC, Intel Xeon).", "r²SCAN+rVV10 single point of a slab in our DFT code (138 atoms): 399 s on 60 vCPUs (Intel Xeon).", "r²SCAN+rVV10 single point of a slab in our DFT code, 2 runs (66 to 72 atoms): 70 to 111 s each on 16 vCPUs (AMD EPYC)."]}